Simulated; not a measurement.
{"material": "I-42d CuAlSe₂(101) on P4₂/mnm MnO₂(110)", "family": "junctions of semiconductors and insulators", "design": {"substrate": "MnO2", "film": "CuAlSe2", "fit": 1}, "method": "One abrupt interface between two stoichiometric slabs in vacuum, at 0 K, with the film strained to the substrate. Indices are on the axes of each space group's standard setting. Each crystal was relaxed beforehand in r²SCAN+rVV10 in VASP. The learned potential PET-MAD ranked its faces and endings, and with D3 chose the arrangement, and but for magnetic metals and some other magnets set the film's thinning and inner displacements and each slab's far face, which DFT holds as they are. r²SCAN+rVV10 in our DFT code (PAW, 480 eV, dipole correction) relaxed up to 6 Å on each side of the interface, and the same atoms of each slab alone, for up to three pairs of endings. The values are those of the pair with the highest work of separation less the cost of its two cuts, which is the potential's less what the bare slabs gain in DFT. Band edges are those of the unstrained bulk crystals in HSE06, plus any spin–orbit shift from r²SCAN in VASP, lined up by the atoms' potentials in each slab's middle, and followed to the interface along any field there.", "check_against_measurements": {"summary": "The valence offsets were compared with published measurements on 103 pairs, whatever face was measured, and the conduction offsets on 40, many of them derived from measured gaps. They were 0.91 and 0.93 eV off (root mean square). Half of the valence offsets were within 0.38 eV, but 19 missed by over 1 eV, and the worst by 3.9 eV. Sorted afterwards, those with a face that is said to be made neutral by a partly filled plane, or with a warning of a field, did no better than predicting no change, and those with a gap of over 6 eV were about 1.2 eV off. The work and the dipole are unchecked. About a fifth of the library was added after this comparison: most of its magnets, ordered alloys and semimetals, every crystal of over 24 atoms, and those with Pr, Nd or a noble gas.", "properties": {"valence offset": {"bar": "missed, with a mean error in a change of 0.92 eV, against a bar of 0.35 and 1.76 for predicting no change", "least_change_taken_as_resolved": "0.95 eV"}, "conduction offset": {"bar": "missed, with a mean error in a change of 0.70 eV, against a bar of 0.35 and 1.42 for predicting no change", "least_change_taken_as_resolved": "0.95 eV"}}}, "known_limit": "Our DFT code often warns that a k-mesh, which is shifted off Γ, lacks the crystal's symmetry. For 107 bulk crystals with that warning, the HSE06 gaps were within 0.1 eV of VASP's. Its effect on the slabs is untested.", "warnings": ["HSE06 can miss a magnet's gap by over 1 eV. It makes those of iron(III)'s and chromium(III)'s oxides too wide, and those of manganese(II)'s compounds too narrow.", "Nothing tests how far the two crystals would react in time, or whether this interface could be grown. Other faces, endings or oxygen contents can give very different values."], "caution": "Some of these results are doubtful; see the notes after them.", "substrate": {"formula": "MnO2", "space_group": "P4_2/mnm", "lattice_lengths_A": [4.381, 4.381, 2.862], "face": "(110)", "cells_in_the_ending": 1, "outer_planes_before_relaxing": "O, Mn₂O₂ at 1.2 Å, O at 2.4 Å", "on_the_relaxed_bare_face": "each element's outermost atom lies at a depth of 0.0 Å for O and 1.1 Å for Mn", "space_group_note": "The group is that without the spins. The cell was relaxed in a magnetic order of lower symmetry.", "hse06_gap_eV": 1.77, "r2scan_rvv10_gap_without_spin_orbit_coupling_eV": 0.38, "spin_orbit_coupling_included": false, "bare_ionisation_energy_eV": 8.55, "bare_electron_affinity_eV": 6.78}, "film": {"formula": "CuAlSe2", "space_group": "I-42d", "lattice_lengths_A": [5.575, 5.575, 11.013], "face": "(101)", "cells_in_the_ending": 1, "outer_planes_before_relaxing": "Se, Al at 0.6 Å, Se at 1.2 Å, Al at 1.9 Å", "on_the_relaxed_bare_face": "each element's outermost atom lies at a depth of 0.0 Å for Se, 1.3 Å for Al and 2.9 Å for Cu", "note": "The lattice lengths are the unstrained crystal's, and the bare levels the strained film's.", "hse06_gap_eV": 2.31, "r2scan_rvv10_gap_without_spin_orbit_coupling_eV": 1.52, "spin_orbit_coupling_included": true, "bare_ionisation_energy_eV": 6.09, "bare_electron_affinity_eV": 3.78}, "fit": "1 cell of CuAlSe₂(101) on 2 of MnO₂(110), with [010] along [001], in 35.5 Å² and 124 atoms; the film is strained by +2.7% and +0.4% in the plane and −1.5% along its normal", "values": {"valence_offset_eV": 0.68, "conduction_offset_eV": 1.22, "work_of_separation_J_per_m2": 1.65, "shortest_distance_across_A": 1.8, "interface_dipole_eV": -1.78, "alignment": "staggered (type II), with the lower conduction edge in MnO₂ and the higher valence edge in CuAlSe₂"}, "standard_errors": {}, "definitions": {"valence_offset_eV": "The film's valence edge less the substrate's.", "conduction_offset_eV": "The film's conduction edge less the substrate's.", "work_of_separation_J_per_m2": "The energy to part the interface into two relaxed slabs, with the film still strained.", "shortest_distance_across_A": "The shortest distance between an atom of the substrate and one of the film.", "interface_dipole_eV": "How far joining raises the film's levels against the substrate's, from where a common vacuum level puts them."}, "search": ["the learned potential PET-MAD, with D3's dispersion, relaxed 32 placings of 2 pairs of endings, and has a work of separation of 1.14 J/m² for this one", "MnO₂ ends, before relaxing and in one cell of its face, in O, Mn₂O₂ at 1.2 Å, O at 2.4 Å", "CuAlSe₂ ends, before relaxing and in one cell of its face, in Se, Al at 0.6 Å, Se at 1.2 Å, Al at 1.9 Å", "the potential has no spin, and was given Ge in place of Mn"], "other_endings": ["in the same DFT with CuAlSe₂ ending in Cu, Se at 0.6 Å, Cu at 1.2 Å, Se at 1.9 Å, which ranks 0.34 J/m² behind: valence offset +0.63 eV, conduction offset +1.17 eV, dipole −2.04 eV and work of separation 1.31 J/m², with a bare ionisation energy of 5.87 eV for CuAlSe₂ and Cu–O nearest across (its joined cell's furthest atom, of Cu, moved 0.30 Å; less sure, for states deep in a bare slab's gap and a rearranged bare slab)"], "bonding": "shortest distance across 1.80 Å (Al–O, the film's atom first); contacts within 1.17 times their covalent radii and 0.7 Å of both atoms' shortest: Al–O 5.6 per nm² at 1.80–1.85 Å, Se–Mn 2.8 per nm² at 2.62 Å", "magnetism": ["bulk MnO₂ is antiferromagnetic, with 2.7 µB on Mn, which came lowest from 7 collinear starts in VASP's r²SCAN before it was relaxed, by 5 meV for each magnetic atom; longer and non-collinear orders weren't tried, and the real crystal's may differ", "in our DFT code's spheres, which differ from VASP's, its magnetic atoms nearest the interface have 2.4 to 2.9 µB on Mn, against 2.3 to 2.4 µB on Mn at the bare face; inside the slab they have 2.4 µB on Mn", "MnO₂'s cells are counted as magnetic ones, and its slab's moments needn't cancel", "with spins started as in the bulk, the joined cell has −1.8 µB, and its parts −0.3"], "moments_of_the_structures_atoms_bohr_magnetons": [0.12, 2.32, -2.43, -0.03, -0.03, 0.03, 0.02, 2.32, -2.41, -0.02, -0.02, 0.06, 0.06, 2.4, -2.4, -0.05, -0.05, 0.05, 0.05, 2.39, -2.4, -0.05, -0.05, 0.05, 0.05, 2.39, -2.42, -0.04, -0.04, 0.04, 0.05, 2.31, -2.39, -0.05, -0.05, 0.04, 0.05, 2.38, -2.92, -0.02, -0.04, 0.03, 0.12, 2.32, -2.43, -0.03, -0.03, 0.03, 0.02, 2.32, -2.41, -0.02, -0.02, 0.06, 0.06, 2.4, -2.4, -0.05, -0.05, 0.05, 0.05, 2.39, -2.4, -0.05, -0.05, 0.05, 0.05, 2.39, -2.41, -0.04, -0.04, 0.04, 0.06, 2.32, -2.39, -0.05, -0.05, 0.03, 0.07, 2.4, -2.54, -0.04, -0.02, 0.05, -0.0, -0.0, -0.0, -0.0, -0.0, -0.0, -0.0, -0.0, -0.0, -0.0, -0.0, -0.0, -0.0, -0.0, -0.0, -0.0, -0.0, -0.0, -0.0, -0.0, -0.0, -0.0, -0.0, -0.0, -0.0, -0.0, -0.01, -0.0, -0.0, -0.01, 0.0, -0.03, -0.09, -0.03, -0.15, -0.03, -0.0, -0.12, 0.0, 0.06], "structure": {"cell_A": [[-5.725, 0.0, 0.0], [-2.862, -6.195, 0.0], [0.0, 0.0, 60.48]], "symbols": "O Mn Mn O O O O Mn Mn O O O O Mn Mn O O O O Mn Mn O O O O Mn Mn O O O O Mn Mn O O O O Mn Mn O O O O Mn Mn O O O O Mn Mn O O O O Mn Mn O O O O Mn Mn O O O O Mn Mn O O O O Mn Mn O O O O Mn Mn O O O Cu Se Cu Se Al Se Al Se Cu Se Cu Se Al Se Al Se Cu Se Cu Se Al Se Al Se Cu Se Cu Se Al Se Al Se Cu Se Cu Se Al Se Al Se", "substrate_atoms": 84, "positions_from_the_learned_potential_A": [[-4.3, -6.19, 7.37], [-2.86, -0.0, 8.45], [-4.29, -3.1, 8.77], [-5.73, -1.95, 8.47], [-5.72, -4.25, 8.47], [-1.43, -0.0, 9.81], [-4.29, -3.1, 10.56], [-5.73, -3.1, 11.8], [-1.43, -0.0, 11.69], [-5.73, -4.98, 11.74], [-5.73, -1.22, 11.75], [-4.29, -3.1, 12.97], [-1.43, 0.0, 13.64], [-2.86, 0.0, 14.85], [-4.29, -3.1, 14.85], [-5.72, -1.89, 14.85], [-5.72, -4.31, 14.85], [-1.43, 0.0, 16.06], [-4.29, -3.1, 16.74], [-5.72, -3.1, 17.95], [-1.43, 0.0, 17.95], [-5.72, -4.98, 17.95], [-5.72, -1.21, 17.95], [-4.29, -3.1, 19.16], [-1.43, 0.0, 19.84], [-2.86, 0.0, 21.05], [-4.29, -3.1, 21.05], [-5.72, -1.89, 21.05], [-5.72, -4.31, 21.05], [-1.43, 0.0, 22.26], [-4.29, -3.1, 22.93], [-5.75, -3.1, 24.12], [-4.29, -6.19, 24.13], [-5.73, -4.99, 24.17], [-5.72, -1.21, 24.18], [-4.3, -3.14, 25.31], [-4.25, -6.15, 26.05], [-5.71, -6.15, 27.17], [-4.29, -3.11, 27.07], [-5.64, -1.87, 27.38], [-5.69, -4.23, 27.4], [-4.11, -0.01, 28.59], [-7.16, -6.19, 7.37], [-0.0, -0.0, 8.45], [-7.16, -3.1, 8.77], [-2.86, -1.95, 8.47], [-2.86, -4.25, 8.47], [-4.29, -0.0, 9.81], [-1.43, -3.1, 10.56], [-2.86, -3.1, 11.8], [-4.29, -0.0, 11.69], [-2.86, -4.98, 11.74], [-2.86, -1.22, 11.75], [-1.43, -3.1, 12.97], [-4.29, 0.0, 13.64], [0.0, 0.0, 14.85], [-1.43, -3.1, 14.85], [-2.86, -1.89, 14.85], [-2.86, -4.31, 14.85], [-4.29, 0.0, 16.06], [-1.43, -3.1, 16.74], [-2.86, -3.1, 17.95], [-4.29, 0.0, 17.95], [-2.86, -4.98, 17.95], [-2.86, -1.21, 17.95], [-1.43, -3.1, 19.16], [-4.29, 0.0, 19.84], [0.0, 0.0, 21.05], [-1.43, -3.1, 21.05], [-2.86, -1.89, 21.05], [-2.86, -4.31, 21.05], [-4.29, 0.0, 22.26], [-1.43, -3.1, 22.93], [-2.84, -3.1, 24.12], [-7.16, -6.19, 24.13], [-2.86, -4.98, 24.14], [-2.87, -1.21, 24.21], [-7.14, -3.11, 25.41], [-7.2, -6.12, 26.1], [-8.57, -6.19, 27.42], [-1.43, -3.03, 27.41], [-2.92, -1.9, 27.2], [-2.9, -4.28, 27.45], [-1.53, -0.09, 28.46], [-2.95, -4.59, 52.33], [-6.99, -5.87, 53.11], [-5.56, -0.94, 51.77], [-4.62, -3.27, 51.54], [-6.0, -5.24, 51.07], [-1.7, -0.89, 50.35], [-3.05, -2.81, 49.77], [-7.34, -4.63, 49.13], [-0.17, -0.32, 48.57], [-4.45, -2.15, 47.93], [-5.88, -4.01, 47.3], [-4.47, -5.89, 46.7], [-3.03, -1.55, 46.08], [-1.64, -3.42, 45.48], [-3.03, -5.29, 44.87], [-4.47, -0.94, 44.25], [-5.88, -2.82, 43.65], [-4.45, -4.68, 43.03], [-3.02, -0.34, 42.4], [-1.61, -2.23, 41.8], [-3.03, -4.07, 41.18], [-7.37, -5.94, 40.58], [-5.89, -1.62, 39.97], [-4.47, -3.47, 39.36], [-5.88, -5.35, 38.75], [-1.59, -1.01, 38.13], [-3.02, -2.87, 37.51], [-7.34, -4.75, 36.9], [-5.9, -0.41, 36.29], [-4.5, -2.28, 35.68], [-5.89, -4.15, 35.08], [-4.48, -6.01, 34.48], [-3.13, -1.62, 33.76], [-1.62, -3.48, 33.32], [-2.95, -5.42, 32.65], [-4.44, -1.02, 31.85], [-5.85, -2.94, 31.48], [-4.54, -4.79, 30.98], [-2.83, -0.4, 29.91], [-1.88, -2.73, 29.87]], "relaxed_positions_A": [[-4.3, -6.19, 7.37], [-2.86, -0.0, 8.45], [-4.29, -3.1, 8.77], [-5.73, -1.95, 8.47], [-5.72, -4.25, 8.47], [-1.43, -0.0, 9.81], [-4.29, -3.1, 10.56], [-5.73, -3.1, 11.8], [-1.43, -0.0, 11.69], [-5.73, -4.98, 11.74], [-5.73, -1.22, 11.75], [-4.29, -3.1, 12.97], [-1.43, 0.0, 13.64], [-2.86, 0.0, 14.85], [-4.29, -3.1, 14.85], [-5.72, -1.89, 14.85], [-5.72, -4.31, 14.85], [-1.43, 0.0, 16.06], [-4.29, -3.1, 16.74], [-5.72, -3.1, 17.95], [-1.43, 0.0, 17.95], [-5.72, -4.98, 17.95], [-5.72, -1.21, 17.95], [-4.29, -3.1, 19.16], [-1.43, 0.0, 19.84], [-2.86, 0.0, 21.05], [-4.29, -3.1, 21.05], [-5.72, -1.89, 21.05], [-5.72, -4.31, 21.05], [-1.43, 0.0, 22.26], [-4.29, -3.1, 22.93], [-5.73, -3.11, 24.13], [-4.28, -6.19, 24.13], [-5.72, -4.99, 24.16], [-5.72, -1.21, 24.15], [-4.3, -3.12, 25.3], [-4.23, -6.13, 26.05], [-5.72, -6.15, 27.17], [-4.3, -3.08, 27.18], [-5.72, -1.86, 27.38], [-5.74, -4.27, 27.39], [-4.13, -0.05, 28.59], [-7.16, -6.19, 7.37], [-0.0, -0.0, 8.45], [-7.16, -3.1, 8.77], [-2.86, -1.95, 8.47], [-2.86, -4.25, 8.47], [-4.29, -0.0, 9.81], [-1.43, -3.1, 10.56], [-2.86, -3.1, 11.8], [-4.29, -0.0, 11.69], [-2.86, -4.98, 11.74], [-2.86, -1.22, 11.75], [-1.43, -3.1, 12.97], [-4.29, 0.0, 13.64], [0.0, 0.0, 14.85], [-1.43, -3.1, 14.85], [-2.86, -1.89, 14.85], [-2.86, -4.31, 14.85], [-4.29, 0.0, 16.06], [-1.43, -3.1, 16.74], [-2.86, -3.1, 17.95], [-4.29, 0.0, 17.95], [-2.86, -4.98, 17.95], [-2.86, -1.21, 17.95], [-1.43, -3.1, 19.16], [-4.29, 0.0, 19.84], [0.0, 0.0, 21.05], [-1.43, -3.1, 21.05], [-2.86, -1.89, 21.05], [-2.86, -4.31, 21.05], [-4.29, 0.0, 22.26], [-1.43, -3.1, 22.93], [-2.86, -3.09, 24.14], [-7.16, -6.19, 24.14], [-2.86, -4.98, 24.12], [-2.86, -1.2, 24.19], [-7.15, -3.12, 25.37], [-7.21, -6.15, 26.06], [-8.59, -6.18, 27.34], [-1.44, -3.05, 27.27], [-2.87, -1.86, 27.2], [-2.86, -4.29, 27.42], [-1.53, -0.02, 28.48], [-2.96, -4.58, 52.34], [-7.0, -5.86, 53.12], [-5.57, -0.93, 51.78], [-4.63, -3.27, 51.55], [-6.01, -5.23, 51.08], [-1.71, -0.88, 50.36], [-3.06, -2.8, 49.78], [-7.35, -4.62, 49.14], [-0.18, -0.31, 48.58], [-4.46, -2.14, 47.93], [-5.89, -4.0, 47.31], [-4.48, -5.88, 46.71], [-3.04, -1.54, 46.09], [-1.65, -3.41, 45.48], [-3.04, -5.28, 44.88], [-4.48, -0.93, 44.26], [-5.89, -2.81, 43.66], [-4.46, -4.67, 43.03], [-3.03, -0.33, 42.41], [-1.62, -2.22, 41.81], [-3.04, -4.06, 41.19], [-7.38, -5.94, 40.58], [-5.9, -1.61, 39.98], [-4.48, -3.46, 39.36], [-5.89, -5.34, 38.76], [-1.59, -1.0, 38.14], [-3.03, -2.86, 37.51], [-7.34, -4.74, 36.91], [-5.9, -0.4, 36.29], [-4.51, -2.27, 35.68], [-5.9, -4.14, 35.08], [-4.5, -6.02, 34.47], [-3.16, -1.64, 33.75], [-1.63, -3.48, 33.3], [-2.98, -5.42, 32.65], [-4.44, -1.01, 31.83], [-5.9, -2.88, 31.41], [-4.57, -4.8, 31.01], [-2.81, -0.41, 29.77], [-1.93, -2.75, 29.82]], "largest_force_eV_per_A": 0.058}, "notes_on_the_results": {"warnings": ["Alone, the slab of MnO₂ has states deep in its gap, as a face that isn't fully reconstructed does. Its bare levels, the dipole and the work may therefore be far from a real surface's, and so may the line-up where the crystals hardly bond.", "The joined cell has next to no gap in r²SCAN, so the offsets depend on how the states there are filled."]}, "run_times": ["structure search with the learned potential PET-MAD and D3 (124 atoms): 235 s on 16 vCPUs (AMD EPYC).", "r²SCAN+rVV10 potentials and edges of a bulk crystal in our DFT code, 2 runs (6 to 8 atoms): 7 s each on 16 vCPUs (AMD EPYC).", "HSE06 band edges of a bulk crystal in our DFT code, 2 runs (6 to 8 atoms): 10 to 12 s each on 16 vCPUs (AMD EPYC).", "r²SCAN+rVV10 relaxation of a slab in our DFT code, 8 runs (40 to 124 atoms): 82 to 3,998 s each on 16 vCPUs (AMD EPYC, Intel Xeon).", "r²SCAN+rVV10 single point of a slab in our DFT code, 5 runs (40 to 124 atoms): 34 to 814 s each on 16 vCPUs (Intel Xeon)."]}